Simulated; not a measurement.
{"reaction": "CoCl2 + (CH3)3CNH2 → Co((CH3)3CNH)Cl + HCl", "what": "Protolysis in the gas: the (CH3)3CNH of (CH3)3CNH2 takes the place of Cl on Co, and that leaves with its H.", "about": "One reaction of two uncharged molecules in the gas. The first is a precursor for atomic layer or chemical vapour deposition, a fragment of one or the product of its earlier exchanges, and the other a co-reactant, etchant, by-product or radical that it may meet. Such reactions run where doses overlap, and are only analogues of those on a surface. The reaction was listed by rule, so the same pair may react faster in another way, and its molecules may never have been made. Each is taken as a monomer, though some, such as BH3 and many of Al's, dimerise. Formulas show which atoms are joined, and no multiple bonds.", "method": {"program": "PySCF 2.15.1, in Gaussian basis sets with density fitting. Elements beyond Kr have scalar-relativistic core potentials, and lighter ones no relativity.", "search": "The learned potential OrbMol-v2 searched each molecule's shapes, conformers and spins. It sought the path from random guesses with the bonds half made, and by drawing the free molecules together, and followed each saddle down on both sides. Isomers of one complex are taken to interconvert freely.", "structures": "The lowest few forms of each molecule and the lowest path's saddles were relaxed in ωB97X-D3(BJ), in def2-TZVP with def2-SVP on C and H. So were that path's intermediates, and the reactants' complex and the deepest one where the potential binds them by over 34 kJ/mol, in one whole spin. That functional also gave the harmonic vibrations (by finite differences), the dipoles, the Mayer bond orders and the Hirshfeld charges, whose free atoms are spherical, spin-restricted Hartree–Fock ones.", "energies": "Single points on those structures in def2-TZVPD, with no counterpoise correction. ωB97M-V is the main method, and each molecule has the spin that is lowest in it. Open shells are unrestricted, and so is a singlet saddle, pair's complex or molecule with a partly filled d shell, where ωB97X-D3(BJ) finds that lower. Those states were tested for stability only in that functional, from which the others start. The d⁰ molecules of Cr, Ru and Os were tested too, unless a doubt says otherwise, but are taken as open shells only where all four functionals prefer that by 8 kJ/mol or more, since exact exchange favours it. Other singlet molecules are restricted and untested. r²SCAN has no exact exchange, and usually puts barriers too low. Spin–orbit coupling is left out, but for the levels of free O, OH and halogen atoms, which are from separate first-order PBE0 runs in our DFT code.", "thermal_terms": "Ideal gases at 1 bar, of rigid rotors with unscaled harmonic vibrations, each in one conformer. The entropy of modes under about 100 cm⁻¹ is damped by Grimme's formula. All the methods share these terms.", "rates": "Transition-state theory from the free reactants over each saddle, with Eckart's tunnelling. That is in series with their meeting, as hard spheres 5 Å across, and with the products' parting, by detailed balance with such a meeting (or for a single product, with its falling apart at kT/h). They're forward rates, in the limit of high pressure, with any complex in a steady state. An error of 10 kJ/mol changes one eightfold at 300 °C. The shared entropies' error can be tenfold too, and isn't in the spread."}, "known_errors": ["Against measurements on small molecules, ωB97M-V missed three of our five marks. Its reaction enthalpies are off by 7 kJ/mol on average (8%) in 27 cases with no transition metal, which passed, and by 20 (24%) in 14 with one, which missed. Its 16 rates of abstraction are off threefold on average, which passed. Its 12 other rates are off twentyfold, and their changes between like cases by 106%, which missed. The worst are its only two of transition metals: Ti(NMe2)4 with NH3 is ten million times too slow, for no known reason, and Fe(CO)4 with H2, which changes spin, 20,000 times too fast. Its 20 activation energies are off by 7 kJ/mol (42%), which missed. In that order CCSD(T), which lacks that Ti case, is off by 6%, 16%, elevenfold, eightfold and 21%. Four more cases have no calculated rate. Nearly all the rates are of silanes and germanes, and none is of Mo, W, Ru, Rh or Ir, nor of an exchange between centres, a silylation, an addition to an oxo or a transfer of O.", "In 47 random cases with a rate, most of them small, a separate search from other random starts gave one over ten times higher in 1 (2%), by 300,000 times, and over ten times lower in 2.", "DFT refines only the potential's lowest saddle for a stage, unless that fails. "], "molecules": {"CoCl2": {"spin": "quartet", "reacting_bonds": ["Co–Cl 2.09 Å, order 1.13"], "charges_e": ["Co +0.44"], "dipole_D": 0.0, "symmetry_number": 2}, "(CH3)3CNH2": {"spin": "singlet", "reacting_bonds": ["H–N 1.02 Å, order 0.99"], "dipole_D": 1.29, "symmetry_number": 1}, "Co((CH3)3CNH)Cl": {"spin": "quartet", "reacting_bonds": ["Co–N 1.80 Å, order 1.04"], "charges_e": ["Co +0.41"], "dipole_D": 4.58, "symmetry_number": 1}, "HCl": {"spin": "singlet", "reacting_bonds": ["H–Cl 1.28 Å, order 0.99"], "dipole_D": 1.26, "symmetry_number": 1}}, "reaction_enthalpy_at_298_K_kJ_mol": {"ωB97M-V": 82.8, "PW6B95-D3(BJ)": 76.6, "PBE0-D3(BJ)": 74.3, "r²SCAN-D4": 68.9, "range": "13.9 kJ/mol, 18% of their mean size", "signs": "agree"}, "of_which_zero_point_kJ_mol": -14.3, "reaction_entropy_at_298_K_J_mol_K": -5.0, "ωB97M-V_reaction_free_energy_at_1_bar_kJ_mol": {"100 °C": 85.0, "200 °C": 85.9, "300 °C": 86.6, "400 °C": 87.4}, "paths": [{"whole_spin": "quartet", "tries": 72, "path": "The lowest found. A lower one may exist.", "stages": [{"no_barrier": "On the potential the free products can fall together into the reactants' complex with no barrier. ωB97X-D3(BJ) single points at 23 places on that approach, from +3 to -238 kJ/mol over those molecules in their lowest spins, show none over 4 kJ/mol, though one between two of them wouldn't show, and that functional and basis tend to bind more than ωB97M-V does."}], "lowest_complexes_found": [{"what": "the reactants' complex", "enthalpy_over_the_free_reactants_at_298_K_kJ_mol": {"ωB97M-V": -132.8, "PW6B95-D3(BJ)": -132.2, "PBE0-D3(BJ)": -137.4, "r²SCAN-D4": -135.7, "range": "5.2 kJ/mol, 4% of their mean size", "signs": "agree"}, "entropy_at_298_K_J_mol_K": -142.3, "parting": ["Co–Cl 2.18 Å, order 0.90", "H–N 1.02 Å, order 0.95"], "forming": ["Co–N 2.07 Å, order 0.45", "H–Cl 2.96 Å, order 0.03"], "charge_on_the_first_reactants_atoms_e": -0.32, "spin_on_them": 2.92}]}], "rates": {"no_saddle": "The methods enter only by the reaction's free energy, so their agreement says nothing of the rate's error.", "°C": [100, 200, 300, 400], "log10_rate_constant_cm3_per_molecule_and_s": {"ωB97M-V": [-21.3, -18.8, -17.2, -16.0], "PW6B95-D3(BJ)": [-20.4, -18.1, -16.6, -15.6], "PBE0-D3(BJ)": [-20.1, -17.9, -16.4, -15.4], "r²SCAN-D4": [-19.3, -17.3, -15.9, -15.0], "range": [2.0, 1.5, 1.3, 1.0]}, "ωB97M-V_log10_chance_per_collision": [-11.8, -9.4, -7.8, -6.7], "ωB97M-V_limited_at_300_°C_by": "the products' parting, so this is only a ceiling, and the need to line up can make the real rate far lower"}, "doubts": ["Some of these results are doubtful; see the notes after them."], "notes_on_the_results": {"doubts": ["At 100 °C and 1 bar a complex's free energy in ωB97M-V is 79 kJ/mol under both the free reactants' and the products'. So once collisions have cooled it the pair can be held there, and the products may come far more slowly than this rate, which counts only free reactants."]}, "run_times": ["search over shapes, conformers and spins, with the learned potential OrbMol-v2, 4 runs (2 to 17 atoms): 10 to 43 s each on 4 vCPUs (AMD EPYC, Intel Xeon).", "ωB97X-D3(BJ) relaxations and vibrations, and single points in four functionals, in PySCF (3 atoms): 1,022 s on 16 vCPUs (AMD EPYC).", "ωB97X-D3(BJ) relaxations and vibrations, and single points in four functionals, in PySCF, 2 runs (2 to 16 atoms): 8 to 340 s each on 4 vCPUs (AMD EPYC).", "ωB97X-D3(BJ) relaxations and vibrations, and single points in four functionals, in PySCF (17 atoms): 3,852 s on 8 vCPUs (AMD EPYC).", "search for a reaction's path, with the learned potential OrbMol-v2 (19 atoms): 626 s on 16 vCPUs (AMD EPYC).", "ωB97X-D3(BJ) single points along a path, in PySCF (19 atoms): 4,555 s on 8 vCPUs (AMD EPYC).", "ωB97X-D3(BJ) relaxation of a complex, its vibrations, and single points in four functionals, in PySCF (19 atoms): 7,211 s on 8 vCPUs (AMD EPYC).", "CCSD(T) in a triple-zeta basis, and MP2 in that and a quadruple-zeta one, in PySCF (3 atoms): 379 s on 8 vCPUs (AMD EPYC).", "CCSD(T) in a triple-zeta basis, and MP2 in that and a quadruple-zeta one, in PySCF (16 atoms): 439 s on 16 vCPUs (AMD EPYC).", "CCSD(T) in PySCF, with no result as it passed its time limit: 24,004 s on 32 vCPUs (AMD EPYC).", "CCSD(T) in PySCF, with no result as it passed its time limit: 24,004 s on 60 vCPUs (Intel Xeon).", "CCSD(T) in a triple-zeta basis, and MP2 in that and a quadruple-zeta one, in PySCF (2 atoms): 4 s on 4 vCPUs (AMD EPYC)."]}